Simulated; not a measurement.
{"formula": "Ba5Au4", "space_group": "P2_1/c", "property": "Bader charges", "method": {"name": "r²SCAN, with Bader's analysis of the density", "program": "our DFT code", "known_error": "In our tests on over 100 crystals, our DFT code's and VASP's mean charges of an element differed by 0.01 e in the median, and by about 0.3 e at most, in perchlorates, where our DFT code's match a calculation with all the electrons."}, "notes": ["Sites are numbered by element in the order of the structure's list, and are given only where an element's atoms differ by 0.05 e or more.", "A Bader charge is not an oxidation state: in a salt it's usually smaller, and in an alloy it also counts how the atoms share the space.", "Our own script averages the atoms' charges, and gives any maximum of the density on a bond between two like atoms of a non-metal or metalloid to those atoms.", "Electrons between the atoms, as in an electride, count as an atom's unless the density has a maximum there.", "The values leave out spin–orbit coupling."], "values": {"mean_charges_e": {"Ba": 1.14, "Au": -1.43}, "charges_of_unlike_sites_e": {"Ba1": 1.1, "Ba2": 1.15, "Ba3": 1.15}, "mean_basin_volumes_Å3": {"Ba": 31.8, "Au": 41.5}}, "structure": {"cell": {"a": 8.757, "b": 8.708, "c": 8.895, "beta": 106.68}, "sites": [["Ba", "2a", 0, 0, 0], ["Ba", "4e", 0.2628, 0.1697, 0.7452], ["Ba", "4e", 0.2948, 0.6806, 0.9026], ["Au", "4e", 0.0033, 0.6202, 0.1187], ["Au", "4e", 0.4052, 0.0228, 0.1134]], "relaxed_in": "r²SCAN", "starting_structure": "a guess, made by putting other elements into another crystal's structure, and relaxing or resizing it with learned potentials"}, "ground_state": {"method": "r²SCAN", "program": "our DFT code", "energy_above_hull_meV_per_atom": 2, "magnetic_order": "none"}, "run_times": {"this_property": ["Our DFT code, r²SCAN single point with Bader charges (18 atoms, 144 k-points): 26 s on 16 vCPUs (AMD EPYC)."]}}